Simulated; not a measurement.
{"formula": "Fr2AgSbI6", "space_group": "Fm-3m", "property": "Bader charges", "method": {"name": "r²SCAN+rVV10, with Bader's analysis of the density", "program": "our DFT code", "known_error": "In our tests on over 100 crystals, our DFT code's and VASP's mean charges of an element differed by 0.01 e in the median, and by about 0.3 e at most, in perchlorates, where our DFT code's match a calculation with all the electrons."}, "notes": ["A Bader charge is not an oxidation state: in a salt it's usually smaller, and in an alloy it also counts how the atoms share the space.", "Our own script averages the atoms' charges, and gives any maximum of the density on a bond between two like atoms of a non-metal or metalloid to those atoms.", "The values leave out spin–orbit coupling.", "The remaining notes are on the crystal's structure and ground state.", "Nearly all the compounds of Fr from which the hull is built are copies of like elements' compounds, so a missing competing phase is likelier than usual.", "r²SCAN+rVV10 puts Cu's and Ag's filled d levels too high, so such a compound's gap is typically 1 to 2 eV too narrow, and can close."], "structure": {"cell": {"a": 11.932}, "sites": [["Fr", "8c", 0.25, 0.25, 0.25], ["Ag", "4a", 0, 0, 0], ["Sb", "4b", 0.5, 0.5, 0.5], ["I", "24e", 0.2482, 0, 0]], "relaxed_in": "r²SCAN+rVV10", "starting_structure": "a guess, made by putting other elements into another crystal's structure, with its cell estimated from like compounds, by learned potentials and a fit to DFT's volumes"}, "values": {"mean_charges_e": {"Fr": 0.85, "Ag": 0.4, "Sb": 1.01, "I": -0.52}, "mean_basin_volumes_Å3": {"Fr": 46.5, "Ag": 19.9, "Sb": 22.8, "I": 48.2}}, "ground_state": {"method": "r²SCAN+rVV10", "program": "our DFT code", "energy_above_hull_meV_per_atom": 11, "magnetic_order": "none"}, "run_times": {"this_property": ["Our DFT code, r²SCAN+rVV10 single point with Bader charges (10 atoms, 5×5×5 k-mesh): 32 s on 4 vCPUs (Intel Xeon)."]}}